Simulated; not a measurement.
{"property": "nucleation of a metal on a surface: a small cluster", "metal": "Ti", "atoms": 2, "substrate": "Si(111), with one H on each top Si atom", "series": ["Ti clusters on Si(111), with one H on each top Si atom, by the number of atoms", "Clusters of 2 atoms on Si(111), with one H on each top Si atom, by the metal", "Clusters of 2 Ti atoms, by the substrate"], "slab": "The slab was cut from the bulk crystal, with 3 bilayers and an H-capped back. The lowest bilayer and its H are held. Its cell has 72 atoms.", "method": "Plane-wave PAW DFT, with a dipole correction, a 2×2 k-mesh and 0.03 eV of Gaussian smearing, from which the energies are extrapolated to none. r²SCAN+rVV10 (cutoff 510 eV) chose the structures. PBEsol (510 eV) and rev-vdW-DF2 (510 eV) relaxed those again wherever they give a value, with no wider search. All are on r²SCAN+rVV10's lattice. HSE06+D3(BJ) (510 eV) gives single points on r²SCAN+rVV10's structures. In the DFT code each final energy had a search for lower electronic states with collinear spins, which doesn't try every magnetic order. There is no spin–orbit, zero-point or thermal term, and no vibrations were calculated. The free atom is in each method's lowest state, which needn't be the real atom's.", "search": "The learned potentials PET-MAD-S v1.6.0 and PET-OMat-S v1.0.0 (with D3) and a third one relaxed 486 random, grown and altered starts, some of them as deep as the lone adatom, and any that split or came within 4.3 Å of its periodic image was dropped. r²SCAN+rVV10 at 450 eV on a 1×1 k-mesh shifted off Γ began to relax 16 of their low structures, and went on with 4, of which 2 had the full settings. A potential also chose some of the relaxations' steps, but every structure here ends on DFT's own forces (at most 0.06 eV/Å, or 0.08 in the other relaxed methods). The lone adatom was relaxed from a structure that another search had found. In PBEsol and rev-vdW-DF2 the lone adatom is a lower one, at another site or spin than the one that is printed, from a separate search for its diffusion in the same cell. The clusters had no such search, so that is left out of the agreement on the binding's sign.", "definitions": "On the learned potentials most of this metal's clusters break bonds of this surface, so flat and heaped ones aren't compared. The energies are of the lowest structure that was met by relaxing clusters onto the surface, and include any reaction, so the binding against free atoms is only a lower bound. A positive binding is a gain.", "known_errors": "This method missed our own marks against measurements. In r²SCAN+rVV10, dimers' binding on metals had a median error of 47% (0.09 eV; always guessing the measured median gives 34%), too strong in 6 of 14, with the right sign in 10 of 11 changes over 0.1 eV. Lone atoms' binding, nearly all on metals, had a median error of 26% (0.53 eV; always guessing the measured median gives 15%), too strong in 21 of 26, with the right sign in 48 of 62 changes over 0.1 eV. Whether the flat cluster of six is the lower gave the observed wetting in 50 of 59 pairs, and wrongly said 'wets' in 9 and 'does not wet' in 0, while guessing that metals alone are wetted gets 50. No nitride, silica or passivated face was among these. A search of twice the effort from another seed, on 5 random pairs of this sort, ended over 0.1 eV lower for 3 of 10 structures and as much higher for 1 (by at most 0.6 eV, or 4% of that one's binding against free atoms).", "doubts": ["Some of these results are doubtful; see the notes after them."], "energies_eV": {"binding per atom, against lone adatoms": {"r²SCAN+rVV10": 0.56, "PBEsol": 0.41, "rev-vdW-DF2": 0.56, "HSE06+D3(BJ)": 0.61}, "energy per atom over the bulk metal": {"r²SCAN+rVV10": 1.39, "PBEsol": 1.33, "rev-vdW-DF2": 1.45}, "binding per atom, against free atoms": {"r²SCAN+rVV10": 3.49, "PBEsol": 4.49, "rev-vdW-DF2": 3.93, "HSE06+D3(BJ)": 3.44}}, "agreement_on_the_sign": {"binding per atom, against lone adatoms": "all 2 methods agree"}, "structures_in_r²SCAN+rVV10": {"surface_cell_ang": [[11.53, 0.0], [-5.77, 9.99]], "lowest": {"shape": "a line", "distances_between_neighbours_ang": [2.55], "each_atom's_nearest_in_the_slab_ang": ["H 1.81, H 1.89, H 2.02, Si 2.57, Si 2.70, Si 2.76", "H 1.81, H 1.92, Si 2.55, Si 2.58, Si 2.71"], "heights_over_the_clean_slab's_highest_atom_but_H_ang": [1.7, 1.73], "slab_bonds_parted": {"H–Si": 2}, "largest_move_of_a_slab_atom_but_H_ang": 0.24, "atoms'_Hirshfeld_moments_muB": [1.2, -1.2], "moment_of_the_cell_muB": 0.0, "highest_filled_and_lowest_empty_level_on_the_mesh_from_the_vacuum_eV": [-3.81, -3.45], "binding_within_the_cluster_lifted_off_and_frozen_eV": 1.43, "binding_of_that_frozen_cluster_to_the_slab_eV": 5.54, "distance_to_its_periodic_image_ang": 9.0, "atoms_from_its_middle_ang": ["Ti 1.27 -0.02 -0.02", "Ti -1.27 0.02 0.02"], "nearest_slab_atoms_ang": ["H 0.02 1.24 0.34", "H 0.03 -0.72 1.21", "H 2.12 1.80 -0.28", "H 3.44 -1.19 -0.21", "Si -0.06 -1.28 -1.81", "Si -1.98 2.00 -1.47", "H -3.55 -1.22 -0.22", "Si 1.88 -0.21 -2.64", "Si -1.96 -0.11 -2.60", "Si 1.87 1.99 -1.81", "Si 3.74 -1.29 -1.72", "Si -3.80 -1.27 -1.73"]}}, "states_in_HSE06+D3(BJ)": {"lowest": {"moment_of_the_cell_muB": 0.0, "highest_filled_and_lowest_empty_level_on_the_mesh_from_the_vacuum_eV": [-4.32, -3.22]}, "clean slab": {"band_edges_from_the_vacuum_on_a_3x3_mesh_through_Gamma_eV": [-5.15, -3.44]}}, "lone_adatom": {"binding_against_the_free_atom_eV": {"r²SCAN+rVV10": 2.92, "PBEsol": 4.08, "rev-vdW-DF2": 3.37, "HSE06+D3(BJ)": 2.83}, "in_r²SCAN+rVV10": {"each_atom's_nearest_in_the_slab_ang": ["H 1.99, H 1.99, H 2.06, Si 2.44, Si 2.44, Si 2.51"], "heights_over_the_clean_slab's_highest_atom_but_H_ang": [1.01], "slab_bonds_parted": {"H–Si": 2}, "largest_move_of_a_slab_atom_but_H_ang": 0.2, "bader_charge_e": 1.19, "atoms'_Hirshfeld_moments_muB": [1.4], "moment_of_the_cell_muB": 2.0, "highest_filled_and_lowest_empty_level_on_the_mesh_from_the_vacuum_eV": [-4.2, -3.5]}}, "free_atom's_unpaired_electrons": {"r²SCAN+rVV10": 4.0, "PBEsol": 4.0, "rev-vdW-DF2": 3.5, "HSE06+D3(BJ)": 2.0}, "bulk_metal_cohesive_energy_eV": {"r²SCAN+rVV10": 4.88, "PBEsol": 5.82, "rev-vdW-DF2": 5.38}, "clean_slab_in_r²SCAN+rVV10": {"band_edges_from_the_vacuum_on_a_3x3_mesh_through_Gamma_eV": [-4.92, -3.63]}, "notes_on_the_results": {"doubts": ["On the learned potentials, bonds of the slab parted under 100% of the clusters of four that were let down on it. Such structures are many, so a lower one may well have been missed, for the lone adatom too."]}, "run_times": ["relaxations with a learned potential, and not DFT, 3 runs (73 to 74 atoms): 7 to 20 s each on one shared H100.", "search for a cluster's structures on the learned potential PET-MAD-S v1.6.0, 2 runs (73 to 74 atoms): 282 to 453 s each on 8 vCPUs (AMD EPYC).", "search for a cluster's structures on the learned potential PET-OMat-S v1.0.0, 2 runs (73 to 74 atoms): 155 to 320 s each on 8 vCPUs (Intel Xeon).", "r²SCAN+rVV10 points of a first look at a cluster, in the DFT code, 12 runs (73 to 74 atoms): 57 to 541 s each on 8 vCPUs (AMD EPYC, Intel Xeon).", "r²SCAN+rVV10 points of a first look at a cluster (first steps chosen on PET-MAD-S v1.6.0, corrected to them), in the DFT code, 2 runs (73 to 74 atoms): 93 to 134 s each on 8 vCPUs (AMD EPYC).", "r²SCAN+rVV10 points of a first look at a cluster (first steps chosen on PET-OMat-S v1.0.0, corrected to them), in the DFT code, 2 runs (73 to 74 atoms): 124 to 130 s each on 8 vCPUs (AMD EPYC).", "r²SCAN+rVV10 points that relax a cluster (first steps chosen on PET-OMat-S v1.0.0, corrected to them), in the DFT code, 2 runs (73 to 74 atoms): 51 to 185 s each on 8 vCPUs (Intel Xeon).", "r²SCAN+rVV10 points that relax a cluster, in the DFT code, 5 runs (73 to 74 atoms): 200 to 398 s each on 8 vCPUs (AMD EPYC, Intel Xeon).", "r²SCAN+rVV10 points that relax a cluster, with the search for lower states, in the DFT code, 2 runs (74 atoms): 291 to 586 s each on 16 vCPUs (AMD EPYC).", "search for a cluster's structures at the lone adatom's depth, on the learned potential PET-MAD-S v1.6.0, 2 runs (74 atoms): 78 to 102 s each on 16 vCPUs (AMD EPYC, Intel Xeon).", "search for a cluster's structures at the lone adatom's depth, on the learned potential PET-OMat-S v1.0.0, 2 runs (74 atoms): 71 to 92 s each on 16 vCPUs (AMD EPYC).", "r²SCAN+rVV10 points of a first look at a cluster (first steps chosen on PET-MAD-S v1.6.0, corrected to them), in the DFT code, 4 runs (74 atoms): 19 to 34 s each on one H100.", "r²SCAN+rVV10 points of a first look at a cluster (first steps chosen on PET-OMat-S v1.0.0, corrected to them), in the DFT code, 4 runs (74 atoms): 21 to 34 s each on one H100.", "PBEsol points that relax a cluster, with the search for lower states, in the DFT code (74 atoms): 146 s on 16 vCPUs (AMD EPYC).", "rev-vdW-DF2 points that relax a cluster, with the search for lower states, in the DFT code (74 atoms): 223 s on 16 vCPUs (AMD EPYC).", "HSE06+D3(BJ) single point of a cluster on its slab, with the search for lower states, in the DFT code, 2 runs (73 to 74 atoms): 34 to 35 s each on one H200.", "r²SCAN+rVV10 single points of a cluster lifted off its slab, with the search for lower states, in the DFT code (2 atoms): 113 s on 8 vCPUs (AMD EPYC).", "r²SCAN+rVV10 relaxation of a clean slab (72 atoms): 62 s on 16 vCPUs (AMD EPYC).", "test of whether clusters break a slab's bonds, on the learned potential PET-MAD-S v1.6.0 (76 atoms): 312 s on 4 vCPUs (AMD EPYC).", "test of whether clusters break a slab's bonds, on the learned potential PET-OMat-S v1.0.0 (76 atoms): 275 s on 4 vCPUs (AMD EPYC).", "drawing of a cluster's random starts, 5 runs (73 to 75 atoms): 2 to 3 s each on 4 vCPUs (AMD EPYC).", "r²SCAN+rVV10 points that relax a cluster, with the search for lower states (first steps chosen on PET-OMat-S v1.0.0, corrected to them), in the DFT code (73 atoms): 567 s on 16 vCPUs (Intel Xeon).", "PBEsol relaxation of a clean slab, 2 runs (72 atoms): 11 to 63 s each on 16 vCPUs (AMD EPYC).", "PBEsol points that relax a cluster, with the search for lower states (first steps chosen on PET-OMat-S v1.0.0, corrected to them), in the DFT code (73 atoms): 232 s on 16 vCPUs (Intel Xeon).", "rev-vdW-DF2 relaxation of a clean slab, 2 runs (72 atoms): 18 to 55 s each on 16 vCPUs (AMD EPYC).", "rev-vdW-DF2 points that relax a cluster, with the search for lower states (first steps chosen on PET-OMat-S v1.0.0, corrected to them), in the DFT code (73 atoms): 145 s on 16 vCPUs (AMD EPYC).", "r²SCAN+rVV10 points that relax a cluster, with the search for lower states, in the DFT code (73 atoms): 22 s on one H100.", "PBEsol points that relax a cluster, with the search for lower states, in the DFT code (73 atoms): 33 s on one H100.", "rev-vdW-DF2 points that relax a cluster, with the search for lower states, in the DFT code (73 atoms): 35 s on one H100.", "HSE06+D3(BJ) single point of a cluster on its slab, with the search for lower states, in the DFT code (73 atoms): 33 s on one H100.", "r²SCAN+rVV10 single point of a clean slab, with the search for lower states, in the DFT code (72 atoms): 60 s on 16 vCPUs (AMD EPYC).", "r²SCAN+rVV10 states of a free atom in the DFT code (1 atoms): 75 s on 8 vCPUs (AMD EPYC).", "r²SCAN+rVV10 relaxation of a bulk metal in the DFT code (2 atoms): 17 s on 8 vCPUs (AMD EPYC).", "r²SCAN+rVV10 single point of a clean slab, for its band edges, in the DFT code (72 atoms): 10 s on one H200.", "PBEsol single point of a clean slab, with the search for lower states, in the DFT code (72 atoms): 51 s on 16 vCPUs (AMD EPYC).", "PBEsol states of a free atom in the DFT code (1 atoms): 69 s on 8 vCPUs (AMD EPYC).", "PBEsol relaxation of a bulk metal in the DFT code (2 atoms): 9 s on 8 vCPUs (AMD EPYC).", "rev-vdW-DF2 single point of a clean slab, with the search for lower states, in the DFT code (72 atoms): 53 s on 16 vCPUs (AMD EPYC).", "rev-vdW-DF2 states of a free atom in the DFT code (1 atoms): 124 s on 8 vCPUs (AMD EPYC).", "rev-vdW-DF2 relaxation of a bulk metal in the DFT code (2 atoms): 12 s on 8 vCPUs (AMD EPYC).", "HSE06+D3(BJ) single point of a clean slab, with the search for lower states, in the DFT code (72 atoms): 27 s on one H200.", "HSE06+D3(BJ) states of a free atom in the DFT code (1 atoms): 41 s on 8 vCPUs (AMD EPYC).", "HSE06+D3(BJ) single point of a clean slab, for its band edges, in the DFT code (72 atoms): 11 s on one H100."]}